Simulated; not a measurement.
{"material": "Pm-3m Ni₃Ge(110) on P-3m1 CaZn₂P₂(0001)", "family": "metals on semiconductors and insulators", "design": {"substrate": "CaZn2P2", "film": "Ni3Ge", "fit": 1}, "method": "One abrupt interface between two stoichiometric slabs in vacuum, at 0 K, with the film strained to the substrate. Indices are on the axes of each space group's standard setting. Each crystal was relaxed beforehand in r²SCAN+rVV10 in VASP. The learned potential PET-MAD ranked its faces and endings, and with D3 chose the arrangement, and but for magnetic metals and some other magnets set the film's thinning and inner displacements and each slab's far face, which DFT holds as they are. r²SCAN+rVV10 in our DFT code (PAW, 480 eV, dipole correction) relaxed up to 6 Å on each side of the interface, and the same atoms of each slab alone, for up to three pairs of endings. The values are those of the pair with the highest work of separation less the cost of its two cuts, which is the potential's less what the bare slabs gain in DFT. Band edges are those of the unstrained bulk crystals in HSE06, plus any spin–orbit shift from r²SCAN in VASP, lined up by the atoms' potentials in each slab's middle, and followed to the interface along any field there.", "check_against_measurements": {"summary": "The barriers were compared with published measurements on 249 pairs, whatever face was measured and with a pair's two barriers related by its measured gap, and were 0.45 eV off for electrons and 0.53 for holes (root mean square), with the largest misses on wide gaps. Their differences between two substrates under one metal beat predicting none, though for electrons only narrowly without the gaps of over 5 eV, but those between two metals on one substrate didn't: they were 0.44 eV off against 0.38, though 70% of those measured at 0.2 eV or more had the right sign. The works were compared with those of 62 pairs, mostly from liquid drops on ceramics or glass and then raised by 28% (the median by which the solid metals' calculated surface energies exceed their liquids' measured surface tensions), and were 0.76 J/m² too high on average, most of all on nitrides, SiC and diamond, and their differences were worse than predicting none (1.04 against 0.54 J/m²). The dipole is unchecked. Where two metals' barriers were calculated to differ by 0.65 eV or more, the measured difference was typically a third of that, so a ranking of metals is the calculation's, and may not hold in real contacts. The 25 electron barriers that were calculated at 0.6 eV or less, with 1.5 eV or more for holes, were 0.5 eV too low on average. About a fifth of the library was added after this comparison: most of its magnets, ordered alloys and semimetals, every crystal of over 24 atoms, and those with Pr, Nd or a noble gas. Eleven electron barriers with those metals, seven of them Cr's, were then 0.77 eV off, or 0.43 without Cr on BN, which was 2.2 eV too low. Three more were stopped unfinished.", "properties": {"electron barrier": {"bar": "missed, with an error in a change of substrate of 0.63 eV, against a bar of 0.40 and 1.31 for predicting no change", "least_change_taken_as_resolved": "0.65 eV"}, "hole barrier": {"bar": "missed, with an error in a change of substrate of 0.80 eV, against a bar of 0.40 and 1.71 for predicting no change", "least_change_taken_as_resolved": "0.8 eV"}}, "failed": {"a barrier's change between two metals on one substrate": "an error of 0.44 eV, against a bar of 0.40 and 0.38 for predicting no change", "work of separation": "an error in a change of 1.04 J/m², against a bar of 0.45 and 0.54 for predicting no change"}}, "known_limit": "Against measurements of liquid metals on crystals with a gap, this method's works of separation did worse than predicting no change. They are those of ideal, clean faces, and can be many times the measured ones, above all on diamond, SiC and nitrides.", "warnings": ["Nothing tests how far the two crystals would react in time, or whether this interface could be grown. Other faces, endings or oxygen contents can give very different values."], "substrate": {"formula": "CaZn2P2", "space_group": "P-3m1", "lattice_lengths_A": [4.004, 4.004, 6.79], "face": "(0001)", "cells_in_the_ending": 1, "outer_planes_before_relaxing": "Zn, P at 0.7 Å, Ca at 2.5 Å", "on_the_relaxed_bare_face": "each element's outermost atom lies at a depth of 0.0 Å for Zn, 0.4 Å for P and 2.3 Å for Ca", "hse06_gap_eV": 1.5, "r2scan_rvv10_gap_without_spin_orbit_coupling_eV": 1.08, "spin_orbit_coupling_included": true, "bare_ionisation_energy_eV": 4.83, "bare_electron_affinity_eV": 3.33}, "film": {"formula": "Ni3Ge", "space_group": "Pm-3m", "lattice_lengths_A": [3.523, 3.523, 3.523], "face": "(110)", "cells_in_the_ending": 1, "outer_planes_before_relaxing": "Ni₂, NiGe at 1.2 Å, Ni₂ at 2.5 Å", "on_the_relaxed_bare_face": "each element's outermost atom lies at a depth of 0.0 Å for Ni and 1.0 Å for Ge", "note": "The lattice lengths are the unstrained crystal's, and the bare levels the strained film's.", "bare_work_function_eV": 4.45}, "fit": "4 cells of Ni₃Ge(110) on 5 of CaZn₂P₂(0001), with [001] along [1-100], in 69.4 Å² and 180 atoms; the film is strained by +0.4% and −1.6% in the plane and +0.8% along its normal", "values": {"electron_barrier_eV": 0.95, "hole_barrier_eV": 0.55, "work_of_separation_J_per_m2": 3.09, "shortest_distance_across_A": 2.23, "interface_dipole_eV": 0.17}, "standard_errors": {}, "definitions": {"electron_barrier_eV": "The substrate's conduction edge less the Fermi level.", "hole_barrier_eV": "The Fermi level less the substrate's valence edge.", "work_of_separation_J_per_m2": "The energy to part the interface into two relaxed slabs, with the film still strained.", "shortest_distance_across_A": "The shortest distance between an atom of the substrate and one of the film.", "interface_dipole_eV": "How far joining raises the film's levels against the substrate's, from where a common vacuum level puts them."}, "search": ["the learned potential PET-MAD, with D3's dispersion, relaxed 32 placings of 2 pairs of endings, and has a work of separation of 3.22 J/m² for this one", "CaZn₂P₂ ends, before relaxing and in one cell of its face, in Zn, P at 0.7 Å, Ca at 2.5 Å", "Ni₃Ge ends, before relaxing and in one cell of its face, in Ni₂, NiGe at 1.2 Å, Ni₂ at 2.5 Å"], "other_endings": ["in the same DFT with Ni₃Ge ending in NiGe, Ni₂ at 1.2 Å, NiGe at 2.5 Å, which ranks 1.59 J/m² behind: electron barrier 1.01 eV, hole barrier 0.49 eV, dipole +0.30 eV and work of separation 1.49 J/m², with a bare work function of 4.64 eV for Ni₃Ge and Ni–P nearest across (its joined cell's furthest atom, of Ni, moved 0.51 Å)"], "bonding": "shortest distance across 2.23 Å (Ni–P, the film's atom first); contacts within 1.17 times their covalent radii and 0.7 Å of both atoms' shortest: Ni–P 11.5 per nm² at 2.23–2.47 Å, Ni–Zn 33.1 per nm² at 2.37–2.87 Å, Ge–Zn 2.9 per nm² at 2.83 Å", "structure": {"cell_A": [[0.0, 6.935, 0.0], [-10.009, -3.467, 0.0], [0.0, 0.0, 51.2]], "symbols": "Zn P Ca P Zn Zn P Ca P Zn Zn P Ca P Zn Zn P Ca P Zn Zn P Ca P Zn Zn P Ca P Zn Zn P Ca P Zn Zn P Ca P Zn Zn P Ca P Zn Zn P Ca P Zn Zn P Ca P Zn Zn P Ca P Zn Zn P Ca P Zn Zn P Ca P Zn Zn P Ca P Zn Zn P Ca P Zn Zn P Ca P Zn Zn P Ca P Zn Zn P Ca P Zn Zn P Ca P Zn Ni Ge Ni Ni Ni Ge Ni Ni Ni Ge Ni Ni Ni Ge Ni Ni Ni Ge Ni Ni Ni Ge Ni Ni Ni Ge Ni Ni Ni Ge Ni Ni Ni Ge Ni Ni Ni Ge Ni Ni Ni Ge Ni Ni Ni Ge Ni Ni Ni Ge Ni Ni Ni Ge Ni Ni Ni Ge Ni Ni Ni Ge Ni Ni Ni Ge Ni Ni Ni Ge Ni Ni Ni Ge Ni Ni Ni Ge Ni Ni", "substrate_atoms": 100, "positions_from_the_learned_potential_A": [[-6.01, 1.16, 6.8], [-8.01, 2.31, 7.16], [-8.01, -0.0, 9.07], [-6.01, 1.16, 10.84], [-8.01, 2.31, 11.53], [-6.01, 1.16, 13.34], [-8.01, 2.31, 14.05], [-8.01, -0.0, 15.83], [-6.01, 1.16, 17.62], [-8.01, 2.31, 18.32], [-6.01, 1.16, 20.13], [-8.01, 2.31, 20.84], [-8.01, -0.0, 22.62], [-6.01, 1.16, 24.41], [-8.01, 2.31, 25.11], [-6.01, 1.16, 26.92], [-8.01, 2.3, 27.64], [-8.01, 0.02, 29.51], [-5.84, 1.19, 31.31], [-8.01, 2.33, 31.93], [-2.0, 1.16, 6.8], [-4.01, 2.31, 7.16], [-4.0, -0.0, 9.07], [-2.0, 1.16, 10.84], [-4.0, 2.31, 11.53], [-2.0, 1.16, 13.34], [-4.0, 2.31, 14.05], [-4.0, -0.0, 15.83], [-2.0, 1.16, 17.62], [-4.0, 2.31, 18.32], [-2.0, 1.16, 20.13], [-4.0, 2.31, 20.84], [-4.0, -0.0, 22.62], [-2.0, 1.16, 24.41], [-4.0, 2.31, 25.11], [-2.0, 1.16, 26.92], [-4.01, 2.32, 27.61], [-4.03, 0.03, 29.34], [-1.98, 1.17, 31.0], [-3.68, 2.5, 31.92], [-4.01, 4.62, 6.8], [-6.01, -1.16, 7.16], [-6.01, 3.47, 9.07], [-4.0, 4.62, 10.84], [-6.01, -1.16, 11.53], [-4.0, 4.62, 13.34], [-6.01, -1.16, 14.05], [-6.01, 3.47, 15.83], [-4.0, 4.62, 17.62], [-6.01, -1.16, 18.32], [-4.0, 4.62, 20.13], [-6.01, -1.16, 20.84], [-6.01, 3.47, 22.62], [-4.0, 4.62, 24.41], [-6.01, -1.16, 25.11], [-4.0, 4.62, 26.92], [-6.02, -1.16, 27.63], [-6.05, 3.44, 29.42], [-4.03, 4.63, 31.0], [-5.92, -1.1, 31.74], [-8.01, -2.31, 6.8], [-0.0, 2.31, 7.16], [-0.0, -0.0, 9.07], [-8.01, -2.31, 10.84], [0.0, 2.31, 11.53], [-8.01, -2.31, 13.34], [0.0, 2.31, 14.05], [0.0, 0.0, 15.83], [-8.01, -2.31, 17.62], [0.0, 2.31, 18.32], [-8.01, -2.31, 20.13], [0.0, 2.31, 20.84], [0.0, 0.0, 22.62], [-8.01, -2.31, 24.41], [0.0, 2.31, 25.11], [-8.01, -2.31, 26.92], [-9.99, -1.16, 27.63], [-9.97, 3.44, 29.42], [-8.01, -2.32, 31.37], [-0.09, 2.37, 31.74], [-0.0, 4.62, 6.8], [-2.0, 5.78, 7.16], [-2.0, 3.47, 9.07], [-0.0, 4.62, 10.84], [-2.0, 5.78, 11.53], [0.0, 4.62, 13.34], [-2.0, 5.78, 14.05], [-2.0, 3.47, 15.83], [0.0, 4.62, 17.62], [-2.0, 5.78, 18.32], [0.0, 4.62, 20.13], [-2.0, 5.78, 20.84], [-2.0, 3.47, 22.62], [0.0, 4.62, 24.41], [-2.0, 5.78, 25.11], [0.0, 4.62, 26.92], [-2.0, 5.79, 27.61], [-1.98, 3.5, 29.34], [-0.16, 4.66, 31.31], [-2.33, 5.96, 31.92], [-8.01, 2.54, 44.39], [-5.5, 2.54, 44.4], [-4.26, 0.81, 43.26], [-6.75, 0.81, 43.26], [-5.5, 2.54, 41.96], [-8.0, 2.54, 41.96], [-6.75, 0.81, 40.73], [-4.25, 0.81, 40.73], [-8.0, 2.54, 39.48], [-5.5, 2.54, 39.48], [-4.25, 0.81, 38.22], [-6.75, 0.82, 38.24], [-5.47, 2.54, 36.96], [-8.0, 2.54, 37.01], [-6.75, 0.81, 35.76], [-4.25, 0.78, 35.71], [-8.01, 2.52, 34.54], [-5.49, 2.56, 34.44], [-4.31, 0.63, 33.21], [-6.74, 0.81, 33.31], [-3.0, 2.54, 44.39], [-0.5, 2.54, 44.4], [-9.27, -2.66, 43.26], [-1.74, 0.81, 43.26], [-0.5, 2.54, 41.96], [-3.0, 2.54, 41.96], [-1.75, 0.81, 40.73], [-9.25, -2.66, 40.73], [-3.0, 2.54, 39.48], [-0.5, 2.54, 39.48], [-9.26, -2.67, 38.24], [-1.75, 0.81, 38.22], [-0.49, 2.54, 37.0], [-3.01, 2.55, 36.97], [-1.75, 0.87, 35.71], [-9.26, -2.68, 35.76], [-3.12, 2.57, 34.47], [-0.46, 2.53, 34.53], [-9.2, -2.68, 33.3], [-1.77, 1.0, 33.22], [-8.01, -0.92, 44.39], [-5.5, -0.92, 44.4], [-4.26, 4.28, 43.26], [-6.75, 4.28, 43.26], [-5.5, -0.92, 41.96], [-8.0, -0.92, 41.96], [-6.75, 4.28, 40.73], [-4.25, 4.28, 40.73], [-8.0, -0.92, 39.48], [-5.5, -0.92, 39.48], [-4.25, 4.28, 38.22], [-6.75, 4.27, 38.24], [-5.51, -0.92, 37.0], [-8.0, -0.93, 37.0], [-6.75, 4.26, 35.76], [-4.25, 4.33, 35.71], [-8.0, -0.92, 34.56], [-5.54, -0.94, 34.53], [-4.22, 4.48, 33.21], [-6.8, 4.25, 33.3], [-3.0, -0.92, 44.39], [-0.5, 6.01, 44.4], [-9.27, 0.81, 43.26], [-1.74, 4.28, 43.26], [-0.5, 6.01, 41.96], [-3.0, -0.92, 41.96], [-1.75, 4.28, 40.73], [-9.25, 0.81, 40.73], [-3.0, -0.92, 39.48], [-0.5, 6.01, 39.48], [-9.26, 0.82, 38.24], [-1.75, 4.28, 38.23], [-0.52, 6.01, 36.96], [-2.99, -0.92, 36.97], [-1.75, 4.24, 35.72], [-9.26, 0.82, 35.76], [-2.87, -0.9, 34.48], [-0.5, 6.03, 34.44], [-9.26, 0.8, 33.31], [-1.68, 4.12, 33.23]], "relaxed_positions_A": [[-6.01, 1.16, 6.8], [-8.01, 2.31, 7.16], [-8.01, -0.0, 9.07], [-6.01, 1.16, 10.84], [-8.01, 2.31, 11.53], [-6.01, 1.16, 13.34], [-8.01, 2.31, 14.05], [-8.01, 0.0, 15.83], [-6.01, 1.16, 17.62], [-8.01, 2.31, 18.32], [-6.01, 1.16, 20.13], [-8.01, 2.31, 20.84], [-8.01, 0.0, 22.62], [-6.01, 1.16, 24.41], [-8.01, 2.31, 25.11], [-6.01, 1.16, 26.92], [-8.01, 2.3, 27.65], [-8.01, 0.01, 29.51], [-5.83, 1.19, 31.34], [-8.01, 2.36, 31.99], [-2.0, 1.16, 6.8], [-4.01, 2.31, 7.16], [-4.0, -0.0, 9.07], [-2.0, 1.16, 10.84], [-4.0, 2.31, 11.53], [-2.0, 1.16, 13.34], [-4.0, 2.31, 14.05], [-4.0, 0.0, 15.83], [-2.0, 1.16, 17.62], [-4.0, 2.31, 18.32], [-2.0, 1.16, 20.13], [-4.0, 2.31, 20.84], [-4.0, 0.0, 22.62], [-2.0, 1.16, 24.41], [-4.0, 2.31, 25.11], [-2.0, 1.16, 26.92], [-4.01, 2.32, 27.61], [-4.02, 0.03, 29.34], [-1.96, 1.16, 31.0], [-3.66, 2.5, 31.92], [-4.01, 4.62, 6.8], [-6.01, -1.16, 7.16], [-6.01, 3.47, 9.07], [-4.0, 4.62, 10.84], [-6.01, -1.16, 11.53], [-4.0, 4.62, 13.34], [-6.01, -1.16, 14.05], [-6.01, 3.47, 15.83], [-4.0, 4.62, 17.62], [-6.01, -1.16, 18.32], [-4.0, 4.62, 20.13], [-6.01, -1.16, 20.84], [-6.01, 3.47, 22.62], [-4.0, 4.62, 24.41], [-6.01, -1.16, 25.11], [-4.0, 4.62, 26.92], [-6.02, -1.16, 27.63], [-6.05, 3.45, 29.42], [-4.04, 4.63, 30.99], [-5.9, -1.09, 31.77], [-8.01, -2.31, 6.8], [-0.0, 2.31, 7.16], [-0.0, -0.0, 9.07], [-8.01, -2.31, 10.84], [0.0, 2.31, 11.53], [-8.01, -2.31, 13.34], [0.0, 2.31, 14.05], [0.0, 0.0, 15.83], [-8.01, -2.31, 17.62], [0.0, 2.31, 18.32], [-8.01, -2.31, 20.13], [0.0, 2.31, 20.84], [0.0, 0.0, 22.62], [-8.01, -2.31, 24.41], [0.0, 2.31, 25.11], [-8.01, -2.31, 26.92], [-9.99, -1.16, 27.63], [-9.97, 3.45, 29.43], [-8.01, -2.3, 31.38], [-0.1, 2.37, 31.77], [-0.0, 4.62, 6.8], [-2.0, 5.78, 7.16], [-2.0, 3.47, 9.07], [-0.0, 4.62, 10.84], [-2.0, 5.78, 11.53], [0.0, 4.62, 13.34], [-2.0, 5.78, 14.05], [-2.0, 3.47, 15.83], [0.0, 4.62, 17.62], [-2.0, 5.78, 18.32], [0.0, 4.62, 20.13], [-2.0, 5.78, 20.84], [-2.0, 3.47, 22.62], [0.0, 4.62, 24.41], [-2.0, 5.78, 25.11], [0.0, 4.62, 26.92], [-1.99, 5.79, 27.61], [-1.98, 3.5, 29.34], [-0.17, 4.66, 31.34], [-2.35, 5.96, 31.92], [-8.01, 2.55, 44.44], [-5.51, 2.55, 44.44], [-4.26, 0.81, 43.3], [-6.75, 0.81, 43.3], [-5.5, 2.55, 42.0], [-8.0, 2.55, 42.01], [-6.75, 0.81, 40.77], [-4.25, 0.81, 40.77], [-8.0, 2.55, 39.52], [-5.5, 2.55, 39.52], [-4.24, 0.81, 38.26], [-6.75, 0.82, 38.28], [-5.47, 2.54, 37.0], [-8.0, 2.54, 37.04], [-6.75, 0.83, 35.79], [-4.25, 0.78, 35.73], [-8.01, 2.52, 34.56], [-5.5, 2.57, 34.45], [-4.33, 0.64, 33.22], [-6.76, 0.78, 33.33], [-3.0, 2.55, 44.44], [-0.5, 2.55, 44.44], [-9.27, -2.65, 43.3], [-1.74, 0.81, 43.3], [-0.5, 2.55, 42.0], [-3.0, 2.55, 42.01], [-1.75, 0.81, 40.77], [-9.25, -2.65, 40.77], [-3.0, 2.55, 39.52], [-0.5, 2.55, 39.52], [-9.26, -2.66, 38.28], [-1.75, 0.81, 38.26], [-0.49, 2.55, 37.04], [-3.01, 2.55, 37.0], [-1.75, 0.87, 35.75], [-9.27, -2.68, 35.79], [-3.13, 2.57, 34.49], [-0.46, 2.52, 34.57], [-9.2, -2.66, 33.34], [-1.8, 1.01, 33.24], [-8.01, -0.92, 44.44], [-5.51, -0.92, 44.44], [-4.26, 4.28, 43.3], [-6.75, 4.28, 43.3], [-5.5, -0.92, 42.0], [-8.0, -0.92, 42.01], [-6.75, 4.28, 40.77], [-4.25, 4.28, 40.77], [-8.0, -0.92, 39.52], [-5.5, -0.92, 39.52], [-4.24, 4.28, 38.26], [-6.75, 4.27, 38.28], [-5.51, -0.92, 37.04], [-8.0, -0.92, 37.03], [-6.74, 4.25, 35.79], [-4.25, 4.34, 35.75], [-8.0, -0.92, 34.61], [-5.54, -0.94, 34.57], [-4.2, 4.48, 33.23], [-6.81, 4.27, 33.34], [-3.0, -0.92, 44.44], [-0.5, 6.02, 44.44], [-9.27, 0.81, 43.3], [-1.74, 4.28, 43.3], [-0.5, 6.02, 42.0], [-3.0, -0.92, 42.01], [-1.75, 4.28, 40.77], [-9.25, 0.81, 40.77], [-3.0, -0.92, 39.52], [-0.5, 6.01, 39.52], [-9.26, 0.82, 38.28], [-1.76, 4.28, 38.26], [-0.53, 6.01, 37.0], [-2.99, -0.91, 37.0], [-1.75, 4.24, 35.73], [-9.26, 0.83, 35.79], [-2.87, -0.89, 34.5], [-0.5, 6.03, 34.45], [-9.25, 0.77, 33.32], [-1.67, 4.11, 33.22]], "largest_force_eV_per_A": 0.012}, "run_times": ["structure search with the learned potential PET-MAD and D3 (180 atoms): 319 s on 16 vCPUs (AMD EPYC).", "r²SCAN+rVV10 potentials and edges of a bulk crystal in our DFT code (5 atoms): 6 s on 16 vCPUs (AMD EPYC).", "HSE06 band edges of a bulk crystal in our DFT code (5 atoms): 8 s on 16 vCPUs (AMD EPYC).", "r²SCAN+rVV10 relaxation of a slab in our DFT code, 5 runs (80 to 180 atoms): 57 to 1,313 s each on 16 vCPUs (AMD EPYC, Intel Xeon).", "r²SCAN+rVV10 single point of a slab in our DFT code, 2 runs (180 atoms): 539 to 551 s each on 60 vCPUs (AMD EPYC, Intel Xeon).", "r²SCAN+rVV10 single point of a slab in our DFT code, 3 runs (80 to 100 atoms): 73 to 289 s each on 16 vCPUs (AMD EPYC, Intel Xeon)."]}